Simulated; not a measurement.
{"series": "Ordered monolayers: R = undec-10-enyl; bare Ru(0001); 3.97 molecules per nm²", "what_changes": "the head", "about": "These values are gathered from the members' own records, and the series may have further members that aren't given here. A pair of members is compared in the methods that have both. The methods disagree on it if two put it in opposite orders, each by more than any stated margin, and it's otherwise too close to tell if one is within that margin. Signs are counted likewise. A percentage is null where the mean size is within the margin. Agreement between methods doesn't show that they're right.", "quantities": [{"quantity": "the energy of the equation, per molecule, in eV", "methods_and_checks": ["Plane-wave PAW DFT in VASP 6.6.1, at 0 K with no vibrations. rev-vdW-DF2 relaxed the structures, and r²SCAN+rVV10, optB88-vdW and BEEF-vdW are single points on those. These calculations missed our marks against measured monolayers, as their changes of work function are off by 69 to 87%, mostly too negative, and their energies are unchecked. A second, harder search of 55 random layers found a packing over 0.1 eV lower for 3 of them, by up to 0.3 eV (16%). It moved their changes of work function, which depend strongly on the packing, by about 0.14 eV (12%) on average, and by up to 1.6 eV."], "members": [{"member": "R–COOH → RCOO* + ½ H₂", "rev-vdW-DF2": -2.1, "r²SCAN+rVV10": -2.24, "optB88-vdW": -2.53, "BEEF-vdW": -1.73}, {"member": "R–SH → RS* + ½ H₂", "rev-vdW-DF2": -2.99, "r²SCAN+rVV10": -3.22, "optB88-vdW": -3.21, "BEEF-vdW": -2.29}], "agreement": {"margin": 0.1, "all methods": {"on_each_member's_sign": {"agree": 2, "disagree": 0}, "on_each_pair's_order": {"agree": 1, "disagree": 0}}, "r²SCAN+rVV10 against rev-vdW-DF2": {"on_each_member's_sign": {"agree": 2, "disagree": 0}, "on_each_pair's_order": {"agree": 1, "disagree": 0}, "mean_difference": -0.185, "mean_absolute_difference_as_percent_of_the_mean_size": 7.3, "mean_absolute_difference_in_changes_between_members_as_percent_of_their_mean_size": 10.1}, "optB88-vdW against rev-vdW-DF2": {"on_each_member's_sign": {"agree": 2, "disagree": 0}, "on_each_pair's_order": {"agree": 1, "disagree": 0}, "mean_difference": -0.325, "mean_absolute_difference_as_percent_of_the_mean_size": 12.8, "mean_absolute_difference_in_changes_between_members_as_percent_of_their_mean_size": 23.6}, "BEEF-vdW against rev-vdW-DF2": {"on_each_member's_sign": {"agree": 2, "disagree": 0}, "on_each_pair's_order": {"agree": 1, "disagree": 0}, "mean_difference": 0.535, "mean_absolute_difference_as_percent_of_the_mean_size": 21.0, "mean_absolute_difference_in_changes_between_members_as_percent_of_their_mean_size": 37.1}}}, {"quantity": "the change of work function, in eV", "methods_and_checks": ["Plane-wave PAW DFT in VASP 6.6.1, at 0 K with no vibrations. rev-vdW-DF2 relaxed the structures, and r²SCAN+rVV10, optB88-vdW and BEEF-vdW are single points on those. These calculations missed our marks against measured monolayers, as their changes of work function are off by 69 to 87%, mostly too negative, and their energies are unchecked. A second, harder search of 55 random layers found a packing over 0.1 eV lower for 3 of them, by up to 0.3 eV (16%). It moved their changes of work function, which depend strongly on the packing, by about 0.14 eV (12%) on average, and by up to 1.6 eV."], "members": [{"member": "R–COOH → RCOO* + ½ H₂", "rev-vdW-DF2": -1.4, "r²SCAN+rVV10": -1.42, "optB88-vdW": -1.35, "BEEF-vdW": -1.22}, {"member": "R–SH → RS* + ½ H₂", "rev-vdW-DF2": -2.04, "r²SCAN+rVV10": -2.03, "optB88-vdW": -2.0, "BEEF-vdW": -1.85}], "agreement": {"margin": 0.3, "all methods": {"on_each_member's_sign": {"agree": 2, "disagree": 0}, "on_each_pair's_order": {"agree": 1, "disagree": 0}}, "r²SCAN+rVV10 against rev-vdW-DF2": {"on_each_member's_sign": {"agree": 2, "disagree": 0}, "on_each_pair's_order": {"agree": 1, "disagree": 0}, "mean_difference": -0.005, "mean_absolute_difference_as_percent_of_the_mean_size": 0.9, "mean_absolute_difference_in_changes_between_members_as_percent_of_their_mean_size": 4.7}, "optB88-vdW against rev-vdW-DF2": {"on_each_member's_sign": {"agree": 2, "disagree": 0}, "on_each_pair's_order": {"agree": 1, "disagree": 0}, "mean_difference": 0.045, "mean_absolute_difference_as_percent_of_the_mean_size": 2.6, "mean_absolute_difference_in_changes_between_members_as_percent_of_their_mean_size": 1.6}, "BEEF-vdW against rev-vdW-DF2": {"on_each_member's_sign": {"agree": 2, "disagree": 0}, "on_each_pair's_order": {"agree": 1, "disagree": 0}, "mean_difference": 0.185, "mean_absolute_difference_as_percent_of_the_mean_size": 10.8, "mean_absolute_difference_in_changes_between_members_as_percent_of_their_mean_size": 1.6}}}]}